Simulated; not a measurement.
{"property": "cleavage with guests", "host": "Ir", "host_structure": "fcc", "plane": "(1 1 1)", "guest": "S on Ir sites", "coverage": "3.91 per nm², which is 1 in 4 of the plane's own cells", "series": ["The cleavage of fcc Ir on (1 1 1), with guests on Ir sites, 1 in 4 cells", "The cleavage of fcc Ir on (1 1 1), with S on Ir sites"], "definition": "The guests lie in an ordered sheet at the cut. The work of separation is the energy to part the crystal at a cut, per unit area, and so is the sum of the two new faces' energies. The rigid one moves the two sides apart with no atom relaxed, and the traction is its slope with the opening. The relaxed work's change for each guest is the guest's energy on the new face less that in the crystal, which is the segregation energy in Rice and Wang's theory of embrittlement. A negative one weakens the crystal. The number of guests is fixed, as in a fast fracture, and every cell is neutral. The relaxed work takes them from their lowest form in the crystal to their lowest on a face, and the rigid one parts the crystal as it has relaxed around them. The rigid values are those of one cut. The cut one layer further along, or one that leaves the guests on the other half, can be weaker. Other defects of the same atoms in the crystal, such as an interstitial guest beside a vacancy, weren't searched, and may be lower. The z axis is the plane's normal, so a slab's upper face is (1 1 1).", "method": "r²SCAN in VASP 6.6.1 (a patched build), on 28 sites that are 15.5 Å thick, in a cell of 5.44 × 5.44 Å at 60°, with about 12.5 Å of vacuum once they're apart. The learned potential PET-MAD ranked the plane's cuts, of which r²SCAN's lowest was taken, and searched the clean faces for a reconstruction in this cell. It then relaxed the guest from the faces' outermost Ir sites, and from each sort of Ir site in the crystal, in 22 relaxations. r²SCAN relaxed the lowest forms, and every value and structure here is DFT's. In the crystal the plane's lattice and the cell's lean were held, and its height relaxed on the coarser mesh, so the traction at no opening isn't quite zero. The guest was given no moment of its own in its relaxations. In the guest's relaxations, the host's own atoms were given moments only on a face whose clean form has some. Proposed forms in which a layer peels off, or a whole dense plane of a clean face slides onto other sites, were left out, since in a metastable crystal they begin another phase. The slab's middle, with 4 of its atoms, was held as in the crystal. The rest was relaxed on 25 k-points, and the energy is on 75 k-points, with Methfessel–Paxton smearing of 0.16 eV and, where its faces differ, a dipole correction. A relaxation had that only if the slab has a gap and its two vacuum levels differ by over 1 eV. The closed cell has the same points in the plane, and its cut was opened by lengthening its third vector, with fewer points along that as it opens, which can move the curve's tail by up to 3% of the work. All values are from plane waves to 600 eV and the PAW datasets Ir_sv_GW and S_h. Stresses were corrected for the basis's Pulay stress. Moments, parallel on each face, were tried on any d elements among the atoms that lose bonds. A magnetic state is given if it's over 4 meV lower, so where moments are just setting in, a traction can be too high by a few per cent of the peak. PBEsol, RPBE and r²SCAN+rVV10 repeated the key energies, and the traction at r²SCAN's peak, as single points on its structures, strained to their own lattices, but for r²SCAN+rVV10, which is on r²SCAN's. The other functionals had the starting moments of r²SCAN's magnetic states, and tried no others. Bader's charges are from critic2. Neighbours are listed out to 3.32 Å, or to 1.22 times the nearest one's distance if that is more, and gaps are those on the k-mesh. There is no spin–orbit coupling, zero-point motion or temperature.", "known_errors": "On the cases calculated so far, the main method missed its check against published measurements, most of them taken from abstracts or at second hand: against solutes' measured enthalpies of segregation to elements' surfaces, the sign was right in 63 of 69. The size was off by 85% (0.33 eV) at the median of 30, and typically 1.7 times the measured one, and the order was right in 87% of the pairs whose measurements differ by over 30%. In a few tests, a finer k-mesh, a thicker slab or single points in a second code, our DFT code, moved a guest's change in the relaxed work by about 0.01 eV, or under 1% of its cell's work. A harder search of 9 random cases moved none by over 0.01 eV. Those forms are included, but a face, or a guest on a site, may have a lower one too. The changes in the rigid work and the traction depend far more on the guest's form, and on how it lies to the cut: with N in AlN, two equally low forms give the first as 0.0 and −1.0 eV. ", "change_in_the_relaxed_work_eV_per_guest": {"r2SCAN": -2.57, "PBEsol": -2.21, "RPBE": -2.36, "r2SCAN+rVV10": -2.6}, "agreement_on_that_change": "The methods agree on the sign. They span 0.39 eV, or 16% of their mean size.", "change_in_the_relaxed_work_percent": {"r2SCAN": -32.0, "PBEsol": -26.2, "RPBE": -34.8, "r2SCAN+rVV10": -27.6}, "change_in_the_rigid_work_eV_per_guest": {"r2SCAN": -1.65, "PBEsol": -1.58, "RPBE": -1.51, "r2SCAN+rVV10": -1.73}, "change_in_the_peak_traction_percent": {"r2SCAN": -22.7, "PBEsol": -20.4, "RPBE": -22.7, "r2SCAN+rVV10": -21.7}, "agreement_on_the_traction's_change": "The methods agree on the sign. They span 2.3 percentage points, or 11% of their mean size.", "relaxed_work_of_separation_J_per_m2": {"with_guests": {"r2SCAN": 3.43, "PBEsol": 3.93, "RPBE": 2.71, "r2SCAN+rVV10": 4.27}, "clean": {"r2SCAN": 5.04, "PBEsol": 5.33, "RPBE": 4.15, "r2SCAN+rVV10": 5.9}}, "peak_traction_GPa": {"with_guests": {"r2SCAN": 32.8, "PBEsol": 35.6, "RPBE": 28.8, "r2SCAN+rVV10": 35.3}, "clean": {"r2SCAN": 42.5, "PBEsol": 44.7, "RPBE": 37.3, "r2SCAN+rVV10": 45.1}}, "cut": {"bonds_broken_in_the_cell": "12 Ir–Ir of 2.72 Å", "outermost_atoms": "4 Ir on both faces", "gap_between_its_atomic_planes_ang": 2.22}, "perfect_crystal_r2SCAN": {"space_group": "Fm-3m (225)", "conventional_cell_to_which_the_indices_refer": {"a_ang": 3.843}, "atoms": [{"element": "Ir", "neighbours_ang": "12 Ir at 2.718", "bader_charge_e": 0.0}]}, "guest_in_the_crystal_r2SCAN": {"distance_from_the_cut's_middle_ang": 1.13, "neighbours_ang": "1 Ir at 2.242, 2 Ir at 2.407, 2 Ir at 2.442, 2 Ir at 2.890, 4 Ir at 3.154, 1 Ir at 3.194", "bader_charge_e": -0.11, "expansion_along_the_normal_on_the_coarser_mesh_ang": 0.08, "that_on_the_finer_mesh_estimated_from_its_remaining_stress_ang": 0.06, "starts_on_the_coarser_mesh": [{"start": "one of the search's", "energy_eV": 0.79, "distance_from_the_cut's_middle_ang": 1.12, "neighbours_ang": "6 Ir at 2.718, 6 Ir at 2.743"}, {"start": "one of the search's", "ended": "as the one given"}], "structure": {"cell_ang": [[5.435, 0.0, 0.0], [2.718, 4.707, 0.0], [-2.718, -1.569, 15.612]], "atoms_ang": ["Ir 1.374 0.782 1.095", "Ir 2.733 1.581 3.342", "Ir 4.085 2.374 5.568", "Ir 5.435 3.156 7.790", "Ir 6.802 3.951 9.978", "Ir 8.195 4.768 12.253", "Ir 2.759 3.118 1.105", "Ir 4.085 3.935 3.328", "Ir 5.435 4.730 5.567", "Ir 6.800 5.511 7.797", "Ir 8.168 6.305 10.016", "Ir 9.548 7.134 12.197", "Ir 10.892 7.908 14.501", "Ir 4.113 0.752 1.160", "Ir 5.452 1.582 3.339", "Ir 6.800 2.374 5.561", "Ir 8.156 3.161 7.793", "Ir 9.521 3.951 10.030", "Ir 10.901 4.736 12.212", "Ir 12.042 5.512 14.485", "Ir 5.465 3.150 1.146", "Ir 6.802 3.935 3.380", "Ir 8.156 4.725 5.565", "Ir 9.520 5.512 7.790", "Ir 10.887 6.304 10.019", "Ir 12.245 7.104 12.262", "Ir 13.610 7.823 14.469", "S 8.848 5.512 14.485"]}}, "guest_on_a_face_r2SCAN": {"face": "upper", "height_over_the_host's_outermost_atom_ang": 1.16, "neighbours_ang": "1 Ir at 2.208, 1 Ir at 2.387, 1 Ir at 2.435", "bader_charge_e": -0.28, "work_function_eV": {"upper_face": 5.32, "lower_face": 5.53}, "starts_on_the_coarser_mesh": [{"start": "one of the search's", "ended": "as the one given"}], "structure": {"cell_ang": [[5.435, 0.0, 0.0], [2.718, 4.707, 0.0], [0.0, 0.0, 25.8]], "atoms_ang": ["Ir 1.360 0.783 6.301", "Ir 2.716 1.568 8.460", "Ir 4.073 2.353 10.676", "Ir 5.435 3.138 12.907", "Ir 6.804 3.919 15.108", "Ir 8.163 4.662 17.351", "Ir 2.716 3.139 6.299", "Ir 4.078 3.922 8.464", "Ir 5.434 4.707 10.670", "Ir 6.794 5.492 12.907", "Ir 8.154 6.280 15.143", "Ir 9.484 7.037 17.359", "Ir 10.724 7.609 19.536", "Ir 4.080 0.785 6.300", "Ir 5.431 1.565 8.464", "Ir 6.790 2.349 10.670", "Ir 8.153 3.138 12.907", "Ir 9.522 3.924 15.130", "Ir 10.859 4.713 17.289", "Ir 12.490 5.571 19.473", "Ir 5.433 3.134 6.301", "Ir 6.793 3.920 8.466", "Ir 8.153 4.706 10.672", "Ir 9.512 5.492 12.907", "Ir 10.867 6.277 15.129", "Ir 12.222 7.062 17.363", "Ir 13.462 8.107 19.507", "S 10.654 5.469 20.694"]}}, "clean_slab_r2SCAN": {"work_function_eV": 5.52, "largest_move_from_the_crystal's_sites_ang": 0.06}, "rigid_opening_with_guests_r2SCAN": {"columns": ["opening_ang", "energy_J_per_m2", "traction_GPa"], "rows": ["0 | 0.0 | 0.43", "0.25 | 0.436 | 28.6", "0.45 | 1.068 | 32.8", "0.65 | 1.705 | 30.1", "0.9 | 2.379 | 23.7", "1.4 | 3.258 | 12.3", "2.2 | 3.835 | 3.74", "apart | 4.084 | –"]}, "rigid_opening_clean_r2SCAN": {"columns": ["opening_ang", "energy_J_per_m2", "traction_GPa"], "rows": ["0 | 0.0 | 0.13", "0.25 | 0.559 | 36.9", "0.45 | 1.374 | 42.5", "0.65 | 2.193 | 38.8", "0.9 | 3.059 | 30.3", "1.4 | 4.162 | 15.0", "2.2 | 4.844 | 4.21", "apart | 5.117 | –"]}, "run_times": ["r²SCAN relaxation of the crystal, in VASP (1 atoms): 229 s on 16 vCPUs (AMD EPYC).", "a search of cuts and their faces on the learned potential PET-MAD (7 atoms): 72 s on 16 vCPUs (Intel Xeon).", "r²SCAN relaxation of a slab, in VASP (7 atoms): 129 s on 16 vCPUs (AMD EPYC).", "r²SCAN trial of moments, in VASP (7 atoms): 237 s on 16 vCPUs (Intel Xeon).", "r²SCAN relaxation of a slab, from a shake, in VASP (7 atoms): 463 s on 16 vCPUs (Intel Xeon).", "a search of faces in a wider cell on the learned potential PET-MAD (28 atoms): 228 s on 16 vCPUs (AMD EPYC).", "r²SCAN relaxation of a slab, in VASP, 2 runs (28 atoms): 318 to 3,191 s each on 32 vCPUs (AMD EPYC).", "r²SCAN trial of moments, in VASP (28 atoms): 802 s on 32 vCPUs (AMD EPYC).", "r²SCAN relaxation of a slab, from a shake, in VASP (28 atoms): 2,228 s on 32 vCPUs (AMD EPYC).", "a search of a guest's sites on the learned potential PET-MAD (28 atoms): 133 s on 16 vCPUs (AMD EPYC).", "r²SCAN single point of the closed cell, in VASP, 3 runs (28 atoms): 291 to 2,133 s each on 32 vCPUs (AMD EPYC).", "r²SCAN single point of a slab, in VASP, 4 runs (28 atoms): 867 to 13,423 s each on 32 vCPUs (AMD EPYC, Intel Xeon).", "r²SCAN single point of a partly opened cut, in VASP, 12 runs (28 atoms): 610 to 4,800 s each on 32 vCPUs (AMD EPYC, Intel Xeon).", "PBEsol relaxation of the crystal, in VASP (1 atoms): 30 s on 16 vCPUs (AMD EPYC).", "PBEsol single point of the closed cell, in VASP, 2 runs (28 atoms): 295 to 620 s each on 32 vCPUs (AMD EPYC).", "PBEsol single point of a slab, in VASP, 4 runs (28 atoms): 320 to 2,378 s each on 32 vCPUs (AMD EPYC, Intel Xeon).", "PBEsol single point of a partly opened cut, in VASP, 2 runs (28 atoms): 283 to 2,357 s each on 32 vCPUs (AMD EPYC, Intel Xeon).", "RPBE relaxation of the crystal, in VASP (1 atoms): 33 s on 16 vCPUs (AMD EPYC).", "RPBE single point of the closed cell, in VASP, 2 runs (28 atoms): 279 to 932 s each on 32 vCPUs (AMD EPYC).", "RPBE single point of a slab, in VASP, 4 runs (28 atoms): 313 to 3,166 s each on 32 vCPUs (AMD EPYC, Intel Xeon).", "RPBE single point of a partly opened cut, in VASP, 2 runs (28 atoms): 412 to 1,790 s each on 32 vCPUs (AMD EPYC).", "r²SCAN+rVV10 single point of the closed cell, in VASP, 2 runs (28 atoms): 389 to 1,863 s each on 32 vCPUs (AMD EPYC, Intel Xeon).", "r²SCAN+rVV10 single point of a slab, in VASP, 4 runs (28 atoms): 949 to 4,481 s each on 32 vCPUs (AMD EPYC, Intel Xeon).", "r²SCAN+rVV10 single point of a partly opened cut, in VASP, 2 runs (28 atoms): 936 to 4,492 s each on 32 vCPUs (AMD EPYC, Intel Xeon).", "r²SCAN relaxation of the crystal with its guest, in VASP, 2 runs (28 atoms): 814 to 1,145 s each on 32 vCPUs (AMD EPYC, Intel Xeon)."]}